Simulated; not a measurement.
{"series": "Adsorption of chlorinating gases on amorphous Al₂O₃ with 7.2 OH per nm², beyond DFT", "what_changes": "the gas", "about": "These values are gathered from the members' own records, and the series may have further members that aren't given here. A pair of members is compared in the methods that have both. The methods disagree on it if two put it in opposite orders, each by more than any stated margin, and it's otherwise too close to tell if one is within that margin. Signs are counted likewise. A percentage is null where the mean size is within the margin. Agreement between methods doesn't show that they're right.", "quantities": [{"quantity": "adsorption energy, in eV", "methods_and_checks": ["Plane-wave PAW DFT, with one adsorbate in a periodic slab's cell. A learned potential proposed the poses, r²SCAN+rVV10 relaxed the best, and the other functionals took its lowest structure, which they relaxed again on metals and left as it was elsewhere, so another form may be lower in them. Each value is for the lowest structure found in which the adsorbate stays whole, counted from the clean slab and the free adsorbate, and is negative for binding. A member that reacted in every start, or in effect in its lowest structure, is missing. Reactions weren't searched for and no barrier was calculated, so a member with no remark on a lower product may be only metastable too. Members can also differ in their cell, as each one's coverage shows, and unlike surfaces in their slab's thickness and in how fully they're ended. The methods beyond DFT are single points on r²SCAN+rVV10's structures. The RPA takes the whole slab and PBEsol's orbitals, and rSE adds renormalised single excitations. A CCSD(T)-corrected value is RPA+rSE's on the slab, or failing that r²SCAN+rVV10's, plus CCSD(T)'s difference from it on a capped cluster."], "members": [{"member": "HCl", "note": "0.9 per nm²; hydrogen-bonded; counted from a metastable form of the clean slab; the search also met a lower product of a reaction, at -1.43 eV in r²SCAN+rVV10; in r²SCAN+rVV10 its class is unchecked against measurements; in RPA+rSE its class is unchecked against measurements", "RPA+rSE": -0.45, "RPA": -0.33, "r²SCAN+rVV10": -0.53, "rev-vdW-DF2": -0.48, "RPBE-D3": -0.5, "HSE06-D3": -0.53, "ωB97M-V": -0.47}, {"member": "BCl3", "note": "0.9 per nm²; B bonded to the surface's O at 1.49 Å, hydrogen-bonded, with 1 O–H bond of the slab opened, reaching below the outermost atoms; counted from a metastable form of the clean slab; in r²SCAN+rVV10 its class is unchecked against measurements; in RPA+rSE its class is unchecked against measurements", "RPA+rSE": -1.75, "RPA": -1.64, "r²SCAN+rVV10": -1.87, "rev-vdW-DF2": -1.59, "RPBE-D3": -1.48, "HSE06-D3": -1.97, "ωB97M-V": -1.99}], "agreement": {"margin": 0.05, "all methods": {"on_each_member's_sign": {"agree": 2, "disagree": 0}, "on_each_pair's_order": {"agree": 1, "disagree": 0}}, "RPA against RPA+rSE": {"on_each_member's_sign": {"agree": 2, "disagree": 0}, "on_each_pair's_order": {"agree": 1, "disagree": 0}, "mean_difference": 0.115, "mean_absolute_difference_as_percent_of_the_mean_size": 10.5, "mean_absolute_difference_in_changes_between_members_as_percent_of_their_mean_size": 0.8}, "r²SCAN+rVV10 against RPA+rSE": {"on_each_member's_sign": {"agree": 2, "disagree": 0}, "on_each_pair's_order": {"agree": 1, "disagree": 0}, "mean_difference": -0.1, "mean_absolute_difference_as_percent_of_the_mean_size": 9.1, "mean_absolute_difference_in_changes_between_members_as_percent_of_their_mean_size": 3.1}, "rev-vdW-DF2 against RPA+rSE": {"on_each_member's_sign": {"agree": 2, "disagree": 0}, "on_each_pair's_order": {"agree": 1, "disagree": 0}, "mean_difference": 0.065, "mean_absolute_difference_as_percent_of_the_mean_size": 8.6, "mean_absolute_difference_in_changes_between_members_as_percent_of_their_mean_size": 14.6}, "RPBE-D3 against RPA+rSE": {"on_each_member's_sign": {"agree": 2, "disagree": 0}, "on_each_pair's_order": {"agree": 1, "disagree": 0}, "mean_difference": 0.11, "mean_absolute_difference_as_percent_of_the_mean_size": 14.5, "mean_absolute_difference_in_changes_between_members_as_percent_of_their_mean_size": 24.6}, "HSE06-D3 against RPA+rSE": {"on_each_member's_sign": {"agree": 2, "disagree": 0}, "on_each_pair's_order": {"agree": 1, "disagree": 0}, "mean_difference": -0.15, "mean_absolute_difference_as_percent_of_the_mean_size": 13.6, "mean_absolute_difference_in_changes_between_members_as_percent_of_their_mean_size": 10.8}, "ωB97M-V against RPA+rSE": {"on_each_member's_sign": {"agree": 2, "disagree": 0}, "on_each_pair's_order": {"agree": 1, "disagree": 0}, "mean_difference": -0.13, "mean_absolute_difference_as_percent_of_the_mean_size": 11.8, "mean_absolute_difference_in_changes_between_members_as_percent_of_their_mean_size": 16.9}}}]}